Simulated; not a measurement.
{"series": "Adsorption of OHx on fluorinated MgO(111), with 13.1 bridging F per nm²", "what_changes": "the number of H", "about": "These values are gathered from the members' own records, and the series may have further members that aren't given here. A pair of members is compared in the methods that have both. The methods disagree on it if two put it in opposite orders, each by more than any stated margin, and it's otherwise too close to tell if one is within that margin. Signs are counted likewise. A percentage is null where the mean size is within the margin. Agreement between methods doesn't show that they're right.", "quantities": [{"quantity": "adsorption energy, in eV", "methods_and_checks": ["Plane-wave PAW DFT, with one adsorbate in a periodic slab's cell. A learned potential proposed the poses, r²SCAN+rVV10 relaxed the best, and the other functionals took its lowest structure, which they relaxed again on metals and left as it was elsewhere, so another form may be lower in them. Each value is for the lowest structure found in which the adsorbate stays whole, counted from the clean slab and the free adsorbate, and is negative for binding. A member that reacted in every start, or in effect in its lowest structure, is missing. Reactions weren't searched for and no barrier was calculated, so a member with no remark on a lower product may be only metastable too. Members can also differ in their cell, as each one's coverage shows, and unlike surfaces in their slab's thickness and in how fully they're ended."], "members": [{"member": "O", "note": "1.1 per nm²; O bonded to the surface's Mg at 1.93 Å, with 3 Mg–O bonds of the slab opened, reaching below the outermost atoms; its class is unchecked against measurements", "r²SCAN+rVV10": -0.52, "rev-vdW-DF2": -0.91, "RPBE-D3": -0.48, "HSE06-D3": -0.31, "ωB97M-V": -0.45}, {"member": "OH", "note": "1.1 per nm²; hydrogen-bonded; its class is unchecked against measurements", "r²SCAN+rVV10": -0.13, "rev-vdW-DF2": -0.1, "RPBE-D3": -0.13, "HSE06-D3": -0.12, "ωB97M-V": -0.1}, {"member": "H2O", "note": "1.1 per nm²; no bond to the surface; its class is unchecked against measurements", "r²SCAN+rVV10": -0.14, "rev-vdW-DF2": -0.09, "RPBE-D3": -0.12, "HSE06-D3": -0.14, "ωB97M-V": -0.12}], "agreement": {"margin": 0.05, "all methods": {"on_each_member's_sign": {"agree": 3, "disagree": 0}, "on_each_pair's_order": {"agree": 2, "disagree": 0, "too_close_to_tell": 1}}, "rev-vdW-DF2 against r²SCAN+rVV10": {"on_each_member's_sign": {"agree": 3, "disagree": 0}, "on_each_pair's_order": {"agree": 2, "disagree": 0, "too_close_to_tell": 1}, "mean_difference": -0.103, "mean_absolute_difference_as_percent_of_the_mean_size": 59.5, "mean_absolute_difference_in_changes_between_members_as_percent_of_their_mean_size": 112.8}, "RPBE-D3 against r²SCAN+rVV10": {"on_each_member's_sign": {"agree": 3, "disagree": 0}, "on_each_pair's_order": {"agree": 2, "disagree": 0, "too_close_to_tell": 1}, "mean_difference": 0.02, "mean_absolute_difference_as_percent_of_the_mean_size": 7.6, "mean_absolute_difference_in_changes_between_members_as_percent_of_their_mean_size": 10.3}, "HSE06-D3 against r²SCAN+rVV10": {"on_each_member's_sign": {"agree": 3, "disagree": 0}, "on_each_pair's_order": {"agree": 2, "disagree": 0, "too_close_to_tell": 1}, "mean_difference": 0.0733, "mean_absolute_difference_as_percent_of_the_mean_size": 27.8, "mean_absolute_difference_in_changes_between_members_as_percent_of_their_mean_size": 53.8}, "ωB97M-V against r²SCAN+rVV10": {"on_each_member's_sign": {"agree": 3, "disagree": 0}, "on_each_pair's_order": {"agree": 2, "disagree": 0, "too_close_to_tell": 1}, "mean_difference": 0.04, "mean_absolute_difference_as_percent_of_the_mean_size": 15.2, "mean_absolute_difference_in_changes_between_members_as_percent_of_their_mean_size": 12.8}}}]}